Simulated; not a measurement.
{"formula": "Sn(PF6)F", "space_group": "P1", "property": "electric field gradients and quadrupole couplings", "method": {"name": "r²SCAN+rVV10", "program": "dft", "known_error": "In our tests on 74 crystals, 83 quadrupole couplings of various elements lay typically 10% from the measured ones, and within 25% four times in five, though small ones can be far off."}, "notes": ["The gradients are for atoms at rest. Vzz is the tensor's principal value of largest size. A site's number counts its element's sites in the structure's order.", "Spin–orbit coupling is left out, which can move the gradients at and beside Sn. In our tests it moved some heavy elements' by next to nothing, and Bi's in Bi₂Se₃ by over half.", "The remaining notes are on the crystal's structure and ground state.", "The gap of a halide in r²SCAN+rVV10 is typically 25 to 35% too narrow, by our tests."], "values": {"sites": {"Sn1": {"Vzz_1e21_V_per_m2": -19.6, "asymmetry": 0.66}, "Sn2": {"Vzz_1e21_V_per_m2": -20.5, "asymmetry": 0.6}, "P1": {"Vzz_1e21_V_per_m2": 0.91, "asymmetry": 0.43}, "P2": {"Vzz_1e21_V_per_m2": 0.75, "asymmetry": 0.68}, "F1": {"Vzz_1e21_V_per_m2": 19.0, "asymmetry": 0.18, "Vzz_axis": "towards a neighbouring P"}, "F2": {"Vzz_1e21_V_per_m2": 19.2, "asymmetry": 0.13, "Vzz_axis": "towards a neighbouring P"}, "F3": {"Vzz_1e21_V_per_m2": 19.4, "asymmetry": 0.08, "Vzz_axis": "towards a neighbouring P"}, "F4": {"Vzz_1e21_V_per_m2": 19.7, "asymmetry": 0.06, "Vzz_axis": "towards a neighbouring P"}, "F5": {"Vzz_1e21_V_per_m2": 19.9, "asymmetry": 0.13, "Vzz_axis": "towards a neighbouring P"}, "F6": {"Vzz_1e21_V_per_m2": 19.4, "asymmetry": 0.07, "Vzz_axis": "towards a neighbouring P"}, "F7": {"Vzz_1e21_V_per_m2": 8.82, "asymmetry": 0.64, "Vzz_axis": "at 25° to its shortest bond (to Sn)"}, "F8": {"Vzz_1e21_V_per_m2": 19.9, "asymmetry": 0.01, "Vzz_axis": "towards a neighbouring P"}, "F9": {"Vzz_1e21_V_per_m2": 19.0, "asymmetry": 0.14, "Vzz_axis": "towards a neighbouring P"}, "F10": {"Vzz_1e21_V_per_m2": 20.5, "asymmetry": 0.04, "Vzz_axis": "towards a neighbouring P"}, "F11": {"Vzz_1e21_V_per_m2": 19.9, "asymmetry": 0.03, "Vzz_axis": "towards a neighbouring P"}, "F12": {"Vzz_1e21_V_per_m2": 19.6, "asymmetry": 0.05, "Vzz_axis": "towards a neighbouring P"}, "F13": {"Vzz_1e21_V_per_m2": 19.8, "asymmetry": 0.06, "Vzz_axis": "towards a neighbouring P"}, "F14": {"Vzz_1e21_V_per_m2": 8.56, "asymmetry": 0.69, "Vzz_axis": "at 25° to its shortest bond (to Sn)"}}}, "structure": {"cell": {"a": 4.697, "b": 6.998, "c": 7.218, "alpha": 105.32, "beta": 103.42, "gamma": 90.5}, "sites": [["Sn", "1a", 0, 0, 0], ["Sn", "1a", 0.3491, 0.6933, 0.597], ["P", "1a", 0.5954, 0.5394, 0.0864], ["P", "1a", 0.887, 0.158, 0.5167], ["F", "1a", 0.0279, 0.9495, 0.4279], ["F", "1a", 0.0847, 0.1621, 0.7375], ["F", "1a", 0.1533, 0.2774, 0.4795], ["F", "1a", 0.3365, 0.4197, 0.1269], ["F", "1a", 0.3923, 0.5331, 0.8649], ["F", "1a", 0.4656, 0.7466, 0.1751], ["F", "1a", 0.5396, 0.9243, 0.868], ["F", "1a", 0.627, 0.0338, 0.5547], ["F", "1a", 0.6955, 0.1438, 0.2962], ["F", "1a", 0.7233, 0.3342, 0.9894], ["F", "1a", 0.7583, 0.3624, 0.6064], ["F", "1a", 0.8007, 0.5497, 0.301], ["F", "1a", 0.8573, 0.6612, 0.0399], ["F", "1a", 0.986, 0.7701, 0.7274]], "relaxed_in": "r²SCAN+rVV10", "starting_structure": "a guess, made by putting other elements into another crystal's structure, and relaxing or resizing it with learned potentials"}, "ground_state": {"method": "r²SCAN+rVV10", "program": "dft", "energy_above_hull_meV_per_atom": 0, "magnetic_order": "none"}, "notes_on_the_results": {"notes": ["By Löwdin's projections, F10's p orbital along the axis of Vzz holds 1.69 electrons, and the two across it 1.95 each on average; F11's p orbital along the axis of Vzz holds 1.69 electrons, and the two across it 1.94 each on average; F5's p orbital along the axis of Vzz holds 1.68 electrons, and the two across it 1.95 each on average. These counts move charge from anions to cations, so they compare only between sites with like neighbours, and to about 0.03 electron. In our tests such counts followed large changes of a gradient, but not always those of about 10%."]}, "run_times": {"this_property": ["r²SCAN+rVV10 single point with electric field gradients (18 atoms, 200 k-points): 22 s on 16 vCPUs (AMD EPYC).", "r²SCAN+rVV10 single point (18 atoms, 200 k-points): 29 s on 16 vCPUs (AMD EPYC).", "Together these used 14 vCPU-minutes."]}}